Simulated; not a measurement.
{"formula": "Ba2AuF6", "space_group": "Cmce", "property": "Bader charges", "method": {"name": "r²SCAN, with Bader's analysis of the density", "program": "our DFT code", "known_error": "In our tests on over 100 crystals, our DFT code's and VASP's mean charges of an element differed by 0.01 e in the median, and by about 0.3 e at most, in perchlorates, where our DFT code's match a calculation with all the electrons."}, "notes": ["Sites are numbered by element in the order of the structure's list, and are given only where an element's atoms differ by 0.05 e or more.", "A Bader charge is not an oxidation state: in a salt it's usually smaller, and in an alloy it also counts how the atoms share the space.", "Our own script averages the atoms' charges, and gives any maximum of the density on a bond between two like atoms of a non-metal or metalloid to those atoms.", "The values leave out spin–orbit coupling.", "The remaining notes are on the crystal's structure and ground state.", "r²SCAN can choose the wrong magnetic order, or give one to a crystal that really has none."], "caution": "The crystal's structure or ground state is in some doubt; see the notes after the results.", "values": {"mean_charges_e": {"Ba": 1.73, "Au": 1.1, "F": -0.76}, "charges_of_unlike_sites_e": {"F1": -0.72, "F2": -0.84, "F3": -0.73}, "mean_basin_volumes_Å3": {"Ba": 24.1, "Au": 19.6, "F": 14.1}}, "structure": {"cell": {"a": 15.114, "b": 6.602, "c": 6.112}, "sites": [["Ba", "8d", 0.3403, 0, 0], ["Au", "4a", 0, 0, 0], ["F", "8d", 0.137, 0, 0], ["F", "8e", 0.25, 0.2484, 0.25], ["F", "8f", 0, 0.1891, 0.5869]], "relaxed_in": "r²SCAN", "starting_structure": "a guess, made by putting other elements into another crystal's structure, and relaxing or resizing it with learned potentials"}, "ground_state": {"method": "r²SCAN", "program": "our DFT code", "energy_above_hull_meV_per_atom": 79, "magnetic_order": "ferromagnetic", "kind_of_order_is_decided_in_this_method": false}, "notes_on_the_results": {"notes": ["The remaining notes are on the crystal's structure and ground state.", "The magnetic order is undecided, since the lowest states are too close to rank with confidence.", "Without a U, the gap in r²SCAN of a compound with moments on an open d shell can be several times too narrow."]}, "run_times": {"this_property": ["Our DFT code, r²SCAN single point with Bader charges (18 atoms, 120 k-points, spin-polarised): 26 s on 16 vCPUs (AMD EPYC)."]}}